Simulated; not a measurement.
{"series": "Ordered monolayers: R = undec-10-enyl; bare TiN(100); 3.20 molecules per nm²", "what_changes": "the head", "about": "These values are gathered from the members' own records, and the series may have further members that aren't given here. A pair of members is compared in the methods that have both. The methods disagree on it if two put it in opposite orders, each by more than any stated margin, and it's otherwise too close to tell if one is within that margin. Signs are counted likewise. A percentage is null where the mean size is within the margin. Agreement between methods doesn't show that they're right.", "quantities": [{"quantity": "the energy of the equation, per molecule, in eV", "methods_and_checks": ["Plane-wave PAW DFT in VASP 6.6.1, at 0 K with no vibrations. rev-vdW-DF2 relaxed the structures, and r²SCAN+rVV10, optB88-vdW and BEEF-vdW are single points on those. These calculations missed our marks against measured monolayers, as their changes of work function are off by 69 to 87%, mostly too negative, and their energies are unchecked. A second, harder search of 55 random layers found a packing over 0.1 eV lower for 3 of them, by up to 0.3 eV (16%). It moved their changes of work function, which depend strongly on the packing, by about 0.14 eV (12%) on average, and by up to 1.6 eV."], "members": [{"member": "R–COOH → RCOO* + ½ H₂", "rev-vdW-DF2": -2.97, "r²SCAN+rVV10": -3.24, "optB88-vdW": -3.48, "BEEF-vdW": -2.71}, {"member": "R–PO(OH)₂ → RPO₃H* + ½ H₂", "rev-vdW-DF2": -3.77, "r²SCAN+rVV10": -4.13, "optB88-vdW": -4.31, "BEEF-vdW": -3.25}, {"member": "R–SH → RS* + ½ H₂", "rev-vdW-DF2": -2.0, "r²SCAN+rVV10": -2.18, "optB88-vdW": -2.42, "BEEF-vdW": -1.6}], "agreement": {"margin": 0.1, "all methods": {"on_each_member's_sign": {"agree": 3, "disagree": 0}, "on_each_pair's_order": {"agree": 3, "disagree": 0}}, "r²SCAN+rVV10 against rev-vdW-DF2": {"on_each_member's_sign": {"agree": 3, "disagree": 0}, "on_each_pair's_order": {"agree": 3, "disagree": 0}, "mean_difference": -0.27, "mean_absolute_difference_as_percent_of_the_mean_size": 9.3, "mean_absolute_difference_in_changes_between_members_as_percent_of_their_mean_size": 10.2}, "optB88-vdW against rev-vdW-DF2": {"on_each_member's_sign": {"agree": 3, "disagree": 0}, "on_each_pair's_order": {"agree": 3, "disagree": 0}, "mean_difference": -0.49, "mean_absolute_difference_as_percent_of_the_mean_size": 16.8, "mean_absolute_difference_in_changes_between_members_as_percent_of_their_mean_size": 6.8}, "BEEF-vdW against rev-vdW-DF2": {"on_each_member's_sign": {"agree": 3, "disagree": 0}, "on_each_pair's_order": {"agree": 3, "disagree": 0}, "mean_difference": 0.393, "mean_absolute_difference_as_percent_of_the_mean_size": 13.5, "mean_absolute_difference_in_changes_between_members_as_percent_of_their_mean_size": 14.7}}}, {"quantity": "the change of work function, in eV", "methods_and_checks": ["Plane-wave PAW DFT in VASP 6.6.1, at 0 K with no vibrations. rev-vdW-DF2 relaxed the structures, and r²SCAN+rVV10, optB88-vdW and BEEF-vdW are single points on those. These calculations missed our marks against measured monolayers, as their changes of work function are off by 69 to 87%, mostly too negative, and their energies are unchecked. A second, harder search of 55 random layers found a packing over 0.1 eV lower for 3 of them, by up to 0.3 eV (16%). It moved their changes of work function, which depend strongly on the packing, by about 0.14 eV (12%) on average, and by up to 1.6 eV."], "members": [{"member": "R–COOH → RCOO* + ½ H₂", "rev-vdW-DF2": 0.29, "r²SCAN+rVV10": 0.39, "optB88-vdW": 0.32, "BEEF-vdW": 0.4}, {"member": "R–PO(OH)₂ → RPO₃H* + ½ H₂", "rev-vdW-DF2": 0.56, "r²SCAN+rVV10": 0.7, "optB88-vdW": 0.6, "BEEF-vdW": 0.68}, {"member": "R–SH → RS* + ½ H₂", "rev-vdW-DF2": 1.04, "r²SCAN+rVV10": 1.24, "optB88-vdW": 1.08, "BEEF-vdW": 1.16}], "agreement": {"margin": 0.3, "all methods": {"on_each_member's_sign": {"agree": 2, "disagree": 0, "too_close_to_tell": 1}, "on_each_pair's_order": {"agree": 2, "disagree": 0, "too_close_to_tell": 1}}, "r²SCAN+rVV10 against rev-vdW-DF2": {"on_each_member's_sign": {"agree": 2, "disagree": 0, "too_close_to_tell": 1}, "on_each_pair's_order": {"agree": 2, "disagree": 0, "too_close_to_tell": 1}, "mean_difference": 0.147, "mean_absolute_difference_as_percent_of_the_mean_size": 23.3, "mean_absolute_difference_in_changes_between_members_as_percent_of_their_mean_size": 13.3}, "optB88-vdW against rev-vdW-DF2": {"on_each_member's_sign": {"agree": 2, "disagree": 0, "too_close_to_tell": 1}, "on_each_pair's_order": {"agree": 2, "disagree": 0, "too_close_to_tell": 1}, "mean_difference": 0.0367, "mean_absolute_difference_as_percent_of_the_mean_size": 5.8, "mean_absolute_difference_in_changes_between_members_as_percent_of_their_mean_size": 1.3}, "BEEF-vdW against rev-vdW-DF2": {"on_each_member's_sign": {"agree": 2, "disagree": 0, "too_close_to_tell": 1}, "on_each_pair's_order": {"agree": 2, "disagree": 0, "too_close_to_tell": 1}, "mean_difference": 0.117, "mean_absolute_difference_as_percent_of_the_mean_size": 18.5, "mean_absolute_difference_in_changes_between_members_as_percent_of_their_mean_size": 1.3}}}]}